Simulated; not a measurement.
{"formula": "KCeGeS4", "space_group": "P2_1", "property": "refractive index and optical absorption", "method": {"name": "r²SCAN+rVV10 by independent particles, moved to HSE06's gap, without excitons, local fields, phonons or spin–orbit coupling", "program": "dft", "known_error": "We have no test on magnets, and in our tests on 54 other crystals with direct gaps over 1.2 eV, it missed the refractive index measured below the gap by 3% on average."}, "notes": ["Spin–orbit coupling, which is left out, splits a partly filled f shell, and may change the gap and this spectrum markedly.", "The onsets share the error of HSE06's gap. We have no test on such magnets, and in our tests on 44 magnetic insulators of 3d metals HSE06 missed the measured gap by 0.7 eV on average.", "The remaining notes are on the crystal's structure and ground state.", "r²SCAN leaves the 4f electron of trivalent Ce at the Fermi level, which can make an insulator a metal. A partly filled 4f shell has several states in r²SCAN, and a calculation can end in one that is up to 0.1 eV per atom above the lowest.", "r²SCAN+rVV10 can choose the wrong magnetic order, or give one to a crystal that really has none."], "caution": "Some of these results are doubtful; see the notes after them.", "values": {"refractive_index_at_long_wavelengths": 2.05, "electronic_permittivity": 4.2, "refractive_index_at_589_nm": 2.1, "refractive_index_at_589_nm_by_polarisation": {"nearly perpendicular to the ab plane": 2.05, "along b": 2.1, "at 4° from a": 2.14}, "birefringence_at_long_wavelengths": 0.08, "birefringence_at_589_nm": 0.092, "abbe_number": 29, "onset_of_direct_absorption_at_1_per_μm_eV": 3.35, "onset_above_band_gap_eV": 0.11, "onset_of_direct_absorption_at_10_per_μm_eV": 5.32, "direct_absorption_at_589_nm_per_μm": 0, "efficiency_of_an_ideal_solar_cell_0.5_μm_thick_by_direct_absorption_percent": 1.1}, "structure": {"cell": {"a": 6.628, "b": 6.695, "c": 8.577, "beta": 107.6}, "sites": [["K", "2a", 0.2338, 0, 0.4351], ["Ce", "2a", 0.266, 0.0184, 0.9433], ["Ge", "2a", 0.283, 0.4859, 0.1856], ["S", "2a", 0.0861, 0.4849, 0.3487], ["S", "2a", 0.0844, 0.4398, 0.9281], ["S", "2a", 0.4839, 0.7555, 0.2173], ["S", "2a", 0.4784, 0.7442, 0.768]], "relaxed_in": "r²SCAN+rVV10", "starting_structure": "a guess, made by putting other elements into another crystal's structure, and relaxing or resizing it with learned potentials"}, "ground_state": {"method": "r²SCAN+rVV10", "program": "dft", "energy_above_hull_meV_per_atom": 0, "magnetic_order": "ferromagnetic", "kind_of_order_is_decided_in_this_method": false}, "notes_on_the_results": {"notes": ["Every transition is moved up by 2.38 eV, which makes the least direct gap 3.35 eV, as in HSE06. The band gap in HSE06 is 3.24 eV, and without phonons nothing is absorbed between the two.", "The transition across r²SCAN+rVV10's least direct gap, at Γ, is weak: its Kane energy 2|p|²/m is 0.01 eV, as a mean over polarisations. The first transition at that point whose mean Kane energy is 1 eV or more lies 2.07 eV higher.", "Some polarisation reaches 1 per μm at 3.35 eV, but from 3.57 to 3.85 eV none does, and only at 4.97 eV do they all. The first polarisation lies along b and the last nearly perpendicular to the ab plane, 90° apart. In between, the strongest absorption falls back to 0.01 per μm, at 3.66 eV.", "Up to 10 eV, the mean ε₂, smoothed by 0.1 eV, has a peak of 9.0 at 8.9 eV.", "The shift exceeds the gap that it corrects, so the strength of the absorption near the edge is uncertain. Where that absorption is strong, the index is uncertain too, even at long wavelengths. In a magnet one shift for all transitions is crude, and those within an ion's own shell, which colour many such crystals, are missing. r²SCAN+rVV10 misplaces the f levels of Ce, so the transitions from or to them are unreliable.", "A weaker band lies below the main absorption, and the onset at 1 per μm may be either's.", "The remaining notes are on the crystal's structure and ground state.", "The magnetic order is undecided, since the lowest states are too close to rank with confidence.", "The gap depends on the order: in r²SCAN+rVV10 and on the same k-points, another state, with opposed spins and no net moment, has a gap that is 0.07 eV wider.", "Beside the open 4f shell of trivalent Ce, the gap in r²SCAN+rVV10 usually opens at the 4f levels, and one of this size was typically a third of HSE06's in our tests."]}, "run_times": {"this_property": ["HSE06 single point with band energies (14 atoms, 24 k-points, bands at 6 k-points, spin-polarised): 12 min on 16 vCPUs (AMD EPYC).", "r²SCAN+rVV10 single point with independent-particle optics, 2 runs (14 atoms, 126 k-points, spin-polarised): 17 min (1 k-point for the optics, 46 empty bands) and 34 min (90 empty bands, k·p interpolation between the k-points) on 16 vCPUs (Intel Xeon).", "Together these used 17 vCPU-hours."]}}